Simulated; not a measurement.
{"formula": "BiAlO3", "space_group": "Pcca", "property": "Bader charges", "method": {"name": "r²SCAN, with Bader's analysis of the density", "program": "our DFT code", "known_error": "In our tests on over 100 crystals, our DFT code's and VASP's mean charges of an element differed by 0.01 e in the median, and by about 0.3 e at most, in perchlorates, where our DFT code's match a calculation with all the electrons."}, "notes": ["Sites are numbered by element in the order of the structure's list, and are given only where an element's atoms differ by 0.05 e or more.", "A Bader charge is not an oxidation state: in a salt it's usually smaller, and in an alloy it also counts how the atoms share the space.", "Our own script averages the atoms' charges, and gives any maximum of the density on a bond between two like atoms of a non-metal or metalloid to those atoms.", "The values leave out spin–orbit coupling.", "The remaining notes are on the crystal's structure and ground state.", "With spin–orbit coupling a gap in r²SCAN is usually too narrow, so it needn't be nearer the real one than the gap without."], "structure": {"cell": {"a": 5.335, "b": 5.052, "c": 9.905}, "sites": [["Bi", "4d", 0.25, 0, 0.1094], ["Al", "4e", 0.25, 0.5, 0.3536], ["O", "4c", 0, 0.3842, 0.25], ["O", "8f", 0.1091, 0.2356, 0.9443]], "relaxed_in": "r²SCAN", "starting_structure": "a guess, made by putting other elements into another crystal's structure, and relaxing or resizing it with learned potentials"}, "values": {"mean_charges_e": {"Bi": 1.96, "Al": 2.57, "O": -1.51}, "charges_of_unlike_sites_e": {"O1": -1.64, "O2": -1.44}, "mean_basin_volumes_Å3": {"Bi": 18.5, "Al": 3.6, "O": 14.9}}, "ground_state": {"method": "r²SCAN", "program": "our DFT code", "energy_above_hull_meV_per_atom": 46, "magnetic_order": "none"}, "notes_on_the_results": {"notes": ["The remaining notes are on the crystal's structure and ground state.", "Without spin–orbit coupling, a wide gap in r²SCAN of an oxide of Bi is typically within about 10% of the measured edge of absorption."]}, "run_times": {"this_property": ["Our DFT code, r²SCAN single point with Bader charges (20 atoms, 144 k-points): 24 s on 4 vCPUs (AMD EPYC)."]}}